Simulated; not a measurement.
{"formula": "Sr5Al2Si7", "space_group": "C2/m", "property": "Bader charges", "method": {"name": "r²SCAN, with Bader's analysis of the density", "program": "our DFT code", "known_error": "In our tests on over 100 crystals, our DFT code's and VASP's mean charges of an element differed by 0.01 e in the median, and by about 0.3 e at most, in perchlorates, where our DFT code's match a calculation with all the electrons."}, "notes": ["Sites are numbered by element in the order of the structure's list, and are given only where an element's atoms differ by 0.05 e or more.", "A Bader charge is not an oxidation state: in a salt it's usually smaller, and in an alloy it also counts how the atoms share the space.", "Our own script averages the atoms' charges, and gives any maximum of the density on a bond between two like atoms of a non-metal or metalloid to those atoms.", "Electrons between the atoms, as in an electride, count as an atom's unless the density has a maximum there."], "structure": {"cell": {"a": 8.232, "b": 9.822, "c": 17.792, "beta": 103.37}, "sites": [["Sr", "4g", 0, 0.2082, 0], ["Sr", "4h", 0, 0.252, 0.5], ["Sr", "4i", 0.2532, 0, 0.8573], ["Sr", "8j", 0.1548, 0.2228, 0.2858], ["Al", "4i", 0.2751, 0, 0.5714], ["Al", "4i", 0.4323, 0, 0.2346], ["Si", "4i", 0.0821, 0, 0.656], ["Si", "4i", 0.1464, 0, 0.1415], ["Si", "4i", 0.1972, 0, 0.4302], ["Si", "4i", 0.3216, 0, 0.0472], ["Si", "4i", 0.4298, 0, 0.3701], ["Si", "8j", 0.1486, 0.3129, 0.8606]], "relaxed_in": "r²SCAN", "starting_structure": "a guess, made by putting other elements into a known structure and scaling its cell"}, "values": {"mean_charges_e": {"Sr": 1.34, "Al": 1.28, "Si": -1.33}, "charges_of_unlike_sites_e": {"Al1": 1.32, "Al2": 1.24, "Si1": -1.62, "Si2": -0.94, "Si3": -1.37, "Si4": -0.74, "Si5": -1.96, "Si6": -1.32}, "mean_basin_volumes_Å3": {"Sr": 20.4, "Al": 13.7, "Si": 31.5}}, "ground_state": {"method": "r²SCAN", "program": "our DFT code", "energy_above_hull_meV_per_atom": 22, "magnetic_order": "none"}, "run_times": {"this_property": ["Our DFT code, r²SCAN single point with Bader charges (28 atoms, 147 k-points): 33 s on 16 vCPUs (AMD EPYC)."]}}